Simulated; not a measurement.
{"formula": "Ra2EuWO6", "space_group": "Fm-3m", "property": "Bader charges", "method": {"name": "r²SCAN, with Bader's analysis of the density", "program": "our DFT code", "known_error": "In our tests on over 100 crystals, our DFT code's and VASP's mean charges of an element differed by 0.01 e in the median, and by about 0.3 e at most, in perchlorates, where our DFT code's match a calculation with all the electrons."}, "notes": ["A Bader charge is not an oxidation state: in a salt it's usually smaller, and in an alloy it also counts how the atoms share the space.", "Our own script averages the atoms' charges, and gives any maximum of the density on a bond between two like atoms of a non-metal or metalloid to those atoms.", "Electrons between the atoms, as in an electride, count as an atom's unless the density has a maximum there.", "The values leave out spin–orbit coupling.", "The remaining notes are on the crystal's structure and ground state.", "Nearly all the compounds of Ra from which the hull is built are copies of like elements' compounds, so a missing competing phase is likelier than usual.", "r²SCAN can make the volume of a compound of divalent Eu 5% too small.", "r²SCAN can choose the wrong magnetic order in a metal."], "caution": "The crystal's structure or ground state is in some doubt; see the notes after the results.", "values": {"mean_charges_e": {"Ra": 1.62, "Eu": 1.73, "W": 3.03, "O": -1.33}, "mean_basin_volumes_Å3": {"Ra": 26.4, "Eu": 15.8, "W": 8.8, "O": 13.9}}, "structure": {"cell": {"a": 8.634}, "sites": [["Ra", "8c", 0.25, 0.25, 0.25], ["Eu", "4a", 0, 0, 0], ["W", "4b", 0.5, 0.5, 0.5], ["O", "24e", 0.275, 0, 0]], "relaxed_in": "r²SCAN", "starting_structure": "a guess, made by putting other elements into another crystal's structure, with its cell estimated from like compounds, by learned potentials and a fit to DFT's volumes"}, "ground_state": {"method": "r²SCAN", "program": "our DFT code", "energy_above_hull_meV_per_atom": 0, "magnetic_order": "ferromagnetic"}, "notes_on_the_results": {"notes": ["The remaining notes are on the crystal's structure and ground state.", "The crystal's relaxation began in space group C2/m with 10 atoms in the primitive cell, and ended within 0.03 Å of the higher symmetry of space group Fm-3m.", "r²SCAN puts europium's filled 4f states too high, which often closes a gap, and then makes its magnetic order unreliable. In that functional the crystal's electrons nearly fill whole bands, so the real one may well be a semiconductor.", "Spin–orbit coupling takes the ground state's density of states at the Fermi level from 0.22 to 0.14 per eV per atom."]}, "run_times": {"this_property": ["Our DFT code, r²SCAN single point with Bader charges (10 atoms, 8×8×8 k-mesh, spin-polarised): 2.5 min on 16 vCPUs (Intel Xeon)."]}}